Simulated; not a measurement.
{"series": "Knocking S, kicked with any ligands of its own, off a monolayer of MoS₂, along the normal, after a modification (12 in the cell, or 8.6 per nm²)", "what_changes": "the modifier, and with it the site", "about": "These values are gathered from the members' own records, and the series may have further members that aren't given here. A pair of members is compared in the methods that have both. The methods disagree on it if two put it in opposite orders, each by more than any stated margin, and it's otherwise too close to tell if one is within that margin. Signs are counted likewise. A percentage is null where the mean size is within the margin. Agreement between methods doesn't show that they're right.", "quantities": [{"quantity": "the frozen removal energy, in eV", "methods_and_checks": ["In VASP, on few k-points. The energy to take the kicked atoms far away with every atom frozen, theirs and the slab's, as single points on the r²SCAN structure. The slab and the free atoms are each neutral, and each the lowest that a few starting spins led to. The other methods start from r²SCAN's electronic states, and only rVV10 has long-range dispersion. Nothing relaxes, so it's more than a desorption energy. It can't be measured."], "members": [{"member": "added H: H₂S from atom 32, with 1 bond to Mo", "r²SCAN": 0.43, "r²SCAN+rVV10": 0.68, "PBEsol": 0.76, "RPBE": -0.21, "HSE06": 0.39}, {"member": "added O: SO from atom 39, with 2 bonds to O", "note": "Its own record lists doubts.", "r²SCAN": 4.57, "r²SCAN+rVV10": 4.83, "PBEsol": 4.7, "RPBE": 3.36, "HSE06": 5.03}], "agreement": {"margin": 0.1, "all methods": {"on_each_member's_sign": {"agree": 1, "disagree": 1}, "on_each_pair's_order": {"agree": 1, "disagree": 0}}, "r²SCAN+rVV10 against r²SCAN": {"on_each_member's_sign": {"agree": 2, "disagree": 0}, "on_each_pair's_order": {"agree": 1, "disagree": 0}, "mean_difference": 0.255, "mean_absolute_difference_as_percent_of_the_mean_size": 10.2, "mean_absolute_difference_in_changes_between_members_as_percent_of_their_mean_size": 0.2}, "PBEsol against r²SCAN": {"on_each_member's_sign": {"agree": 2, "disagree": 0}, "on_each_pair's_order": {"agree": 1, "disagree": 0}, "mean_difference": 0.23, "mean_absolute_difference_as_percent_of_the_mean_size": 9.2, "mean_absolute_difference_in_changes_between_members_as_percent_of_their_mean_size": 4.8}, "RPBE against r²SCAN": {"on_each_member's_sign": {"agree": 1, "disagree": 1}, "on_each_pair's_order": {"agree": 1, "disagree": 0}, "mean_difference": -0.925, "mean_absolute_difference_as_percent_of_the_mean_size": 37.0, "mean_absolute_difference_in_changes_between_members_as_percent_of_their_mean_size": 13.8}, "HSE06 against r²SCAN": {"on_each_member's_sign": {"agree": 2, "disagree": 0}, "on_each_pair's_order": {"agree": 1, "disagree": 0}, "mean_difference": 0.21, "mean_absolute_difference_as_percent_of_the_mean_size": 10.0, "mean_absolute_difference_in_changes_between_members_as_percent_of_their_mean_size": 12.1}}}]}